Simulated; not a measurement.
{"series": "Guests on sites of N at the intrinsic stacking fault on (1 1 1) in zinc-blende GaN", "what_changes": "the guest", "about": "These values are gathered from the members' own records, and the series may have further members that aren't given here. A pair of members is compared in the methods that have both. The methods disagree on it if two put it in opposite orders, each by more than any stated margin, and it's otherwise too close to tell if one is within that margin. Signs are counted likewise. A percentage is null where the mean size is within the margin. Agreement between methods doesn't show that they're right.", "quantities": [{"quantity": "the segregation energy on the site nearest the fault's middle, in eV", "methods_and_checks": [{"for": ["a vacancy of N, at a charge of +1", "O on a site of N, at a charge of +1", "S on a site of N, at a charge of +1", "Se on a site of N, at a charge of +1", "Te on a site of N, at a charge of +1"], "about": "Each energy is against a site far from the fault, and is negative where the fault binds the guest. The fault is polar: in r²SCAN an electron's potential energy steps by +0.177 eV across it, as the height rises towards the cation face. So a positive guest lies 0.177 eV higher anywhere below the fault, until free carriers screen the step. Its energies are shifted to count from the crystal on the other side, with the repeated cell's own field taken out. Every method takes r²SCAN's step, so they agree more than they otherwise would. r²SCAN relaxed a member in our DFT code, with plane waves and PAW, and any other functional is a single point on that structure, scaled to its own volume but for HSE06 and TASK. No segregation energy has been checked against a measurement."}, {"for": ["Si on a site of N, at a charge of −1", "Ge on a site of N, at a charge of −1", "Sn on a site of N, at a charge of −1"], "about": "Each energy is against a site far from the fault, and is negative where the fault binds the guest. The fault is polar: in r²SCAN an electron's potential energy steps by +0.177 eV across it, as the height rises towards the cation face. So a negative guest lies 0.177 eV higher anywhere above the fault, until free carriers screen the step. Its energies are shifted to count from the crystal on the other side, with the repeated cell's own field taken out. Every method takes r²SCAN's step, so they agree more than they otherwise would. r²SCAN relaxed a member in our DFT code, with plane waves and PAW, and any other functional is a single point on that structure, scaled to its own volume but for HSE06 and TASK. No segregation energy has been checked against a measurement."}, {"for": ["P on a site of N, neutral", "As on a site of N, neutral", "Sb on a site of N, neutral", "Bi on a site of N, neutral"], "about": "Each energy is against a site far from the fault, and is negative where the fault binds the guest. r²SCAN relaxed a member in our DFT code, with plane waves and PAW, and any other functional is a single point on that structure, scaled to its own volume but for HSE06 and TASK. No segregation energy has been checked against a measurement."}], "members": [{"member": "a vacancy of N, at a charge of +1", "r2SCAN": 0.138, "HSE06": 0.141, "PBEsol": 0.134}, {"member": "O on a site of N, at a charge of +1", "r2SCAN": 0.1, "HSE06": 0.105, "PBEsol": 0.1}, {"member": "Si on a site of N, at a charge of −1", "r2SCAN": 0.213, "HSE06": 0.231, "PBEsol": 0.188}, {"member": "P on a site of N, neutral", "r2SCAN": 0.087, "HSE06": 0.103, "PBEsol": 0.067, "r2SCAN in VASP": 0.085}, {"member": "S on a site of N, at a charge of +1", "r2SCAN": 0.164, "HSE06": 0.181, "PBEsol": 0.147}, {"member": "Ge on a site of N, at a charge of −1", "r2SCAN": 0.199, "HSE06": 0.22, "PBEsol": 0.177}, {"member": "As on a site of N, neutral", "r2SCAN": 0.095, "HSE06": 0.115, "PBEsol": 0.074}, {"member": "Se on a site of N, at a charge of +1", "r2SCAN": 0.179, "HSE06": 0.2, "PBEsol": 0.159}, {"member": "Sn on a site of N, at a charge of −1", "r2SCAN": 0.227, "HSE06": 0.255, "PBEsol": 0.197}, {"member": "Sb on a site of N, neutral", "r2SCAN": 0.128, "HSE06": 0.155, "PBEsol": 0.097}, {"member": "Te on a site of N, at a charge of +1", "r2SCAN": 0.206, "HSE06": 0.233, "PBEsol": 0.177}, {"member": "Bi on a site of N, neutral", "r2SCAN": 0.118, "HSE06": 0.147, "PBEsol": 0.089}], "agreement": {"margin": 0.01, "all methods": {"on_each_member's_sign": {"agree": 12, "disagree": 0}, "on_each_pair's_order": {"agree": 55, "disagree": 2, "too_close_to_tell": 9}}, "HSE06 against r2SCAN": {"on_each_member's_sign": {"agree": 12, "disagree": 0}, "on_each_pair's_order": {"agree": 58, "disagree": 0, "too_close_to_tell": 8}, "mean_difference": 0.0193, "mean_absolute_difference_as_percent_of_the_mean_size": 12.5, "mean_absolute_difference_in_changes_between_members_as_percent_of_their_mean_size": 16.0}, "PBEsol against r2SCAN": {"on_each_member's_sign": {"agree": 12, "disagree": 0}, "on_each_pair's_order": {"agree": 57, "disagree": 1, "too_close_to_tell": 8}, "mean_difference": -0.0207, "mean_absolute_difference_as_percent_of_the_mean_size": 13.4, "mean_absolute_difference_in_changes_between_members_as_percent_of_their_mean_size": 18.3}}}, {"quantity": "the segregation energy on the next site, 2.3 Å from the fault's middle, in eV", "methods_and_checks": [{"for": ["a vacancy of N, at a charge of +1", "O on a site of N, at a charge of +1", "S on a site of N, at a charge of +1", "Se on a site of N, at a charge of +1", "Te on a site of N, at a charge of +1"], "about": "Each energy is against a site far from the fault, and is negative where the fault binds the guest. The fault is polar: in r²SCAN an electron's potential energy steps by +0.177 eV across it, as the height rises towards the cation face. So a positive guest lies 0.177 eV higher anywhere below the fault, until free carriers screen the step. Its energies are shifted to count from the crystal on the other side, with the repeated cell's own field taken out. Every method takes r²SCAN's step, so they agree more than they otherwise would. r²SCAN relaxed a member in our DFT code, with plane waves and PAW, and any other functional is a single point on that structure, scaled to its own volume but for HSE06 and TASK. No segregation energy has been checked against a measurement."}, {"for": ["Si on a site of N, at a charge of −1", "Ge on a site of N, at a charge of −1", "Sn on a site of N, at a charge of −1"], "about": "Each energy is against a site far from the fault, and is negative where the fault binds the guest. The fault is polar: in r²SCAN an electron's potential energy steps by +0.177 eV across it, as the height rises towards the cation face. So a negative guest lies 0.177 eV higher anywhere above the fault, until free carriers screen the step. Its energies are shifted to count from the crystal on the other side, with the repeated cell's own field taken out. Every method takes r²SCAN's step, so they agree more than they otherwise would. r²SCAN relaxed a member in our DFT code, with plane waves and PAW, and any other functional is a single point on that structure, scaled to its own volume but for HSE06 and TASK. No segregation energy has been checked against a measurement."}, {"for": ["P on a site of N, neutral", "As on a site of N, neutral", "Sb on a site of N, neutral", "Bi on a site of N, neutral"], "about": "Each energy is against a site far from the fault, and is negative where the fault binds the guest. r²SCAN relaxed a member in our DFT code, with plane waves and PAW, and any other functional is a single point on that structure, scaled to its own volume but for HSE06 and TASK. No segregation energy has been checked against a measurement."}], "members": [{"member": "a vacancy of N, at a charge of +1", "r2SCAN": 0.068, "HSE06": 0.061, "PBEsol": 0.07}, {"member": "O on a site of N, at a charge of +1", "r2SCAN": 0.01, "HSE06": 0.007, "PBEsol": 0.014}, {"member": "Si on a site of N, at a charge of −1", "r2SCAN": 0.23, "HSE06": 0.244, "PBEsol": 0.211}, {"member": "P on a site of N, neutral", "r2SCAN": 0.044, "HSE06": 0.054, "PBEsol": 0.033, "r2SCAN in VASP": 0.047}, {"member": "S on a site of N, at a charge of +1", "r2SCAN": 0.035, "HSE06": 0.04, "PBEsol": 0.031}, {"member": "Ge on a site of N, at a charge of −1", "r2SCAN": 0.216, "HSE06": 0.232, "PBEsol": 0.199}, {"member": "As on a site of N, neutral", "r2SCAN": 0.038, "HSE06": 0.05, "PBEsol": 0.027}, {"member": "Se on a site of N, at a charge of +1", "r2SCAN": 0.03, "HSE06": 0.036, "PBEsol": 0.024}, {"member": "Sn on a site of N, at a charge of −1", "r2SCAN": 0.197, "HSE06": 0.215, "PBEsol": 0.177}, {"member": "Sb on a site of N, neutral", "r2SCAN": 0.025, "HSE06": 0.039, "PBEsol": 0.01}, {"member": "Te on a site of N, at a charge of +1", "r2SCAN": 0.01, "HSE06": 0.018, "PBEsol": 0.001}, {"member": "Bi on a site of N, neutral", "r2SCAN": 0.001, "HSE06": 0.015, "PBEsol": -0.014}], "agreement": {"margin": 0.01, "all methods": {"on_each_member's_sign": {"agree": 8, "disagree": 1, "too_close_to_tell": 3}, "on_each_pair's_order": {"agree": 51, "disagree": 1, "too_close_to_tell": 14}}, "HSE06 against r2SCAN": {"on_each_member's_sign": {"agree": 9, "disagree": 0, "too_close_to_tell": 3}, "on_each_pair's_order": {"agree": 55, "disagree": 0, "too_close_to_tell": 11}, "mean_difference": 0.00892, "mean_absolute_difference_as_percent_of_the_mean_size": 14.0, "mean_absolute_difference_in_changes_between_members_as_percent_of_their_mean_size": 9.6}, "PBEsol against r2SCAN": {"on_each_member's_sign": {"agree": 8, "disagree": 0, "too_close_to_tell": 4}, "on_each_pair's_order": {"agree": 52, "disagree": 0, "too_close_to_tell": 14}, "mean_difference": -0.0101, "mean_absolute_difference_as_percent_of_the_mean_size": 14.7, "mean_absolute_difference_in_changes_between_members_as_percent_of_their_mean_size": 10.2}}}]}